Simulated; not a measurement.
{"material": "R-3m PtCoO₂(01-12) on F-43m BN(110)", "family": "metals on semiconductors and insulators", "design": {"substrate": "BN F-43m", "film": "PtCoO2", "fit": 1}, "method": "One abrupt interface between two stoichiometric slabs in vacuum, at 0 K, with the film strained to the substrate. Each crystal was relaxed beforehand in r²SCAN+rVV10 in VASP. The learned potential PET-MAD ranked its faces and endings, and with D3 chose the arrangement, and but for a ferromagnet set the film's thinning and inner displacements and each slab's far face, which DFT holds as they are. r²SCAN+rVV10 in our DFT code (PAW, 480 eV, dipole correction) relaxed up to 6 Å on each side of the interface, and the same atoms of each slab alone, for up to three pairs of endings. The values are those of the pair with the highest work of separation less what its two cuts cost in the potential. Band edges are those of the unstrained bulk crystals in HSE06, plus any spin–orbit shift from r²SCAN in VASP, lined up by the atoms' potentials in each slab's middle, and followed to the interface along any field there.", "check_against_measurements": {"summary": "The barriers were compared with published measurements on 249 pairs, whatever face was measured and with a pair's two barriers related by its measured gap, and were 0.45 eV off for electrons and 0.53 for holes (root mean square), with the largest misses on wide gaps. Their differences between two substrates under one metal beat predicting none, though for electrons only narrowly without the gaps of over 5 eV, but those between two metals on one substrate didn't: they were 0.44 eV off against 0.38, though 70% of those measured at 0.2 eV or more had the right sign. The works were compared with those of 62 pairs, mostly from liquid drops on ceramics or glass and then raised by 28% (the median by which the solid metals' calculated surface energies exceed their liquids' measured surface tensions), and were 0.76 J/m² too high on average, most of all on nitrides, SiC and diamond, and their differences were worse than predicting none (1.04 against 0.54 J/m²). The dipole is unchecked. Where two metals' barriers were calculated to differ by 0.65 eV or more, the measured difference was typically a third of that, so a ranking of metals is the calculation's, and may not hold in real contacts. The 25 electron barriers that were calculated at 0.6 eV or less, with 1.5 eV or more for holes, were 0.5 eV too low on average. About a fifth of the library was added after this comparison: most of its magnets, ordered alloys and semimetals, every crystal of over 24 atoms, and those with Pr, Nd or a noble gas. Eleven electron barriers with those metals, seven of them Cr's, were then 0.77 eV off, or 0.43 without Cr on BN, which was 2.2 eV too low. Three more were stopped unfinished.", "properties": {"electron barrier": {"bar": "missed, with an error in a change of substrate of 0.63 eV, against a bar of 0.40 and 1.31 for predicting no change", "least_change_taken_as_resolved": "0.65 eV"}, "hole barrier": {"bar": "missed, with an error in a change of substrate of 0.80 eV, against a bar of 0.40 and 1.71 for predicting no change", "least_change_taken_as_resolved": "0.8 eV"}}, "failed": {"a barrier's change between two metals on one substrate": "an error of 0.44 eV, against a bar of 0.40 and 0.38 for predicting no change", "work of separation": "an error in a change of 1.04 J/m², against a bar of 0.45 and 0.54 for predicting no change"}}, "warnings": ["Nothing tests whether the two crystals would react, or whether this interface could be grown. Other faces, endings or oxygen contents can give very different values."], "caution": "Some of these results are doubtful; see the notes after them.", "substrate": {"formula": "BN", "space_group": "F-43m", "lattice_lengths_A": [3.611, 3.611, 3.611], "face": "(110)", "cells_in_the_ending": 1, "outer_planes_before_relaxing": "BN, BN at 1.3 Å, BN at 2.6 Å", "hse06_gap_eV": 5.79, "spin_orbit_coupling_included": false, "bare_ionisation_energy_eV": 7.97, "bare_electron_affinity_eV": 2.18}, "film": {"formula": "PtCoO2", "space_group": "R-3m", "lattice_lengths_A": [2.815, 2.815, 17.819], "face": "(01-12)", "cells_in_the_ending": 1, "outer_planes_before_relaxing": "O, PtCo at 0.5 Å, O at 1.1 Å, O at 2.4 Å", "bare_work_function_eV": 4.9}, "fit": "3 cells of PtCoO₂(01-12) on 6 of BN(110), with [01-1-1] along [1-1-1], in 55.3 Å² and 192 atoms; the film is strained by +4.7% and +1.6% in the plane and −2.2% along its normal", "values": {"electron_barrier_eV": 3.35, "hole_barrier_eV": 2.44, "work_of_separation_J_per_m2": 0.95, "shortest_distance_across_A": 1.44, "interface_dipole_eV": -0.63}, "standard_errors": {}, "definitions": {"electron_barrier_eV": "The substrate's conduction edge less the Fermi level.", "hole_barrier_eV": "The Fermi level less the substrate's valence edge.", "work_of_separation_J_per_m2": "The energy to part the interface into two relaxed slabs, with the film still strained.", "shortest_distance_across_A": "The shortest distance between an atom of the substrate and one of the film.", "interface_dipole_eV": "How far joining raises the film's levels against the substrate's, from where a common vacuum level puts them."}, "search": ["the learned potential PET-MAD, with D3's dispersion, relaxed 32 placings, and has a work of separation of 1.12 J/m² for this one", "BN ends, before relaxing and in one cell of its face, in BN, BN at 1.3 Å, BN at 2.6 Å", "PtCoO₂ ends, before relaxing and in one cell of its face, in O, PtCo at 0.5 Å, O at 1.1 Å, O at 2.4 Å"], "other_endings": [], "bonding": "shortest distance across 1.44 Å (O–B, the film's atom first); contacts within 1.17 times their covalent radii and 0.7 Å of both atoms' shortest: O–B 3.6 per nm² at 1.44–1.54 Å, Co–N 5.4 per nm² at 1.99–2.27 Å, Pt–N 3.6 per nm² at 2.14–2.18 Å, Co–B 3.6 per nm² at 2.15–2.21 Å, Pt–B 3.6 per nm² at 2.39–2.40 Å", "structure": {"cell_A": [[5.106, 3.611, 0.0], [-5.106, 7.221, 0.0], [0.0, 0.0, 38.4]], "symbols": "B N B N B N B N B N B N B N B N B N B N B N B N B N B N B N B N B N B N B N B N B N B N B N B N B N B N B N B N B N B N B N B N B N B N B N B N B N B N B N B N B N B N B N B N B N B N B N B N B N B N B N B N B N B N B N B N B N B N B N B N B N B N B N B N B N B N O Co Pt O O Co Pt O O Co Pt O O Co Pt O O Co Pt O O Co Pt O O Co Pt O O Co Pt O O Co Pt O O Co Pt O O Co Pt O O Co Pt O O Co Pt O O Co Pt O O Co Pt O", "substrate_atoms": 132, "positions_from_the_learned_potential_A": [[-2.55, 7.03, 7.28], [-1.28, 6.38, 7.06], [-1.28, 5.41, 8.29], [-2.55, 4.53, 8.3], [2.55, 7.22, 9.63], [-1.28, 6.32, 9.61], [-1.28, 5.42, 10.88], [-2.55, 4.51, 10.88], [-2.55, 7.22, 12.16], [-1.28, 6.32, 12.16], [-1.28, 5.42, 13.43], [-2.55, 4.51, 13.43], [-2.55, 3.61, 14.71], [-1.28, 6.32, 14.71], [-1.28, 5.42, 15.99], [-2.55, 4.51, 15.99], [-2.54, 3.6, 17.24], [-1.27, 6.32, 17.25], [-1.27, 5.4, 18.53], [-2.54, 4.53, 18.5], [-2.53, 3.59, 19.76], [-1.31, 6.41, 19.76], [2.55, 3.42, 7.28], [3.83, 2.76, 7.06], [-1.28, 9.02, 8.29], [-2.55, 8.14, 8.3], [-2.55, 7.22, 9.63], [-1.28, 9.93, 9.61], [-1.28, 9.03, 10.88], [-2.55, 8.12, 10.88], [2.55, 3.61, 12.16], [-1.28, 9.93, 12.16], [-1.28, 9.03, 13.43], [-2.55, 8.12, 13.43], [-2.55, 7.22, 14.71], [3.83, 2.71, 14.71], [-1.28, 9.03, 15.99], [-2.55, 8.12, 15.99], [-2.56, 7.22, 17.21], [3.83, 2.72, 17.26], [-1.27, 9.03, 18.54], [-2.56, 8.18, 18.51], [-2.55, 7.09, 19.48], [3.82, 2.71, 19.78], [-0.0, 3.42, 7.28], [1.28, 2.76, 7.06], [1.28, 1.8, 8.29], [-0.0, 0.92, 8.3], [0.0, 10.83, 9.63], [1.28, 2.71, 9.61], [1.28, 1.81, 10.88], [0.0, 0.9, 10.88], [-0.0, 3.61, 12.16], [1.28, 2.71, 12.16], [1.28, 1.81, 13.43], [0.0, 0.9, 13.43], [5.11, 3.61, 14.71], [1.28, 2.71, 14.71], [1.28, 1.81, 15.99], [0.0, 0.9, 15.99], [0.0, 0.01, 17.27], [1.27, 2.71, 17.27], [1.25, 1.81, 18.57], [0.01, 0.9, 18.58], [0.07, 10.71, 19.82], [1.24, 2.7, 19.88], [-0.0, 7.03, 7.28], [1.28, 6.38, 7.06], [1.28, 5.41, 8.29], [-0.0, 4.53, 8.3], [0.0, 3.61, 9.63], [1.28, 6.32, 9.61], [1.28, 5.42, 10.88], [0.0, 4.51, 10.88], [-0.0, 7.22, 12.16], [1.28, 6.32, 12.16], [1.28, 5.42, 13.43], [0.0, 4.51, 13.43], [0.0, 3.61, 14.71], [1.28, 6.32, 14.71], [1.28, 5.42, 15.99], [-0.0, 4.51, 15.99], [-0.0, 3.61, 17.25], [1.28, 6.32, 17.27], [1.28, 5.4, 18.57], [0.01, 4.54, 18.55], [-0.05, 3.51, 19.71], [1.26, 6.4, 19.75], [-0.0, 10.64, 7.28], [-3.83, 6.38, 7.06], [1.28, 9.02, 8.29], [-0.0, 8.14, 8.3], [0.0, 7.22, 9.63], [-3.83, 6.32, 9.61], [1.28, 9.03, 10.88], [0.0, 8.12, 10.88], [-0.0, 10.83, 12.16], [-3.83, 6.32, 12.16], [1.28, 9.03, 13.43], [-0.0, 8.12, 13.43], [0.0, 7.22, 14.71], [-3.83, 6.32, 14.71], [1.28, 9.03, 15.99], [-0.0, 8.12, 15.99], [0.01, 7.22, 17.24], [-3.83, 6.32, 17.24], [-3.8, 5.39, 18.51], [0.0, 8.15, 18.54], [0.0, 7.12, 19.65], [-3.74, 6.32, 19.7], [2.55, 7.03, 7.28], [-1.28, 2.76, 7.06], [3.83, 5.41, 8.29], [2.55, 4.53, 8.3], [2.55, 3.61, 9.63], [-1.28, 2.71, 9.61], [3.83, 5.42, 10.88], [2.55, 4.51, 10.88], [2.55, 7.22, 12.16], [-1.28, 2.71, 12.16], [3.83, 5.42, 13.43], [2.55, 4.51, 13.43], [2.55, 3.61, 14.71], [-1.28, 2.71, 14.71], [3.83, 5.42, 15.99], [2.55, 4.51, 15.99], [2.54, 3.61, 17.26], [-1.28, 2.69, 17.23], [3.82, 5.39, 18.55], [2.54, 4.5, 18.58], [2.53, 3.49, 19.77], [-1.3, 2.78, 19.61], [1.45, 7.42, 31.34], [1.41, 5.59, 30.9], [-2.11, 4.91, 30.84], [-0.46, 6.07, 30.51], [1.71, 5.8, 29.1], [-0.08, 6.34, 28.66], [-1.78, 3.33, 28.61], [-0.16, 4.47, 28.17], [0.32, 6.62, 26.84], [0.24, 4.76, 26.37], [1.94, 7.77, 26.36], [-1.56, 5.31, 25.89], [0.63, 5.07, 24.58], [-1.17, 5.59, 24.06], [2.25, 6.24, 24.18], [-1.24, 3.74, 23.73], [-0.7, 5.85, 22.27], [-0.73, 4.0, 21.81], [0.91, 6.98, 21.83], [-2.48, 4.32, 21.1], [-0.26, 9.82, 31.34], [-0.29, 7.99, 30.9], [-3.81, 7.32, 30.84], [-2.16, 8.48, 30.51], [0.01, 8.21, 29.1], [-1.78, 8.75, 28.66], [-3.48, 5.74, 28.61], [-1.86, 6.88, 28.17], [-1.38, 9.03, 26.84], [-1.46, 7.17, 26.37], [0.24, 10.17, 26.36], [-3.25, 7.7, 25.85], [-1.08, 7.44, 24.51], [-2.85, 7.93, 23.98], [0.53, 8.57, 23.96], [-2.97, 6.07, 23.4], [-2.47, 8.16, 22.1], [-2.33, 6.22, 21.43], [-0.99, 9.48, 21.83], [0.2, 0.17, 21.22], [3.15, 5.01, 31.34], [3.11, 3.18, 30.9], [-0.4, 2.5, 30.84], [1.25, 3.67, 30.51], [3.41, 3.39, 29.1], [1.62, 3.93, 28.66], [-0.08, 0.92, 28.61], [1.54, 2.07, 28.17], [2.03, 4.22, 26.84], [1.94, 2.35, 26.37], [3.64, 5.36, 26.36], [0.16, 2.89, 25.92], [2.36, 2.6, 24.56], [0.56, 3.19, 24.12], [4.0, 3.74, 24.14], [0.5, 1.31, 23.6], [1.03, 3.55, 22.36], [0.82, 1.76, 21.78], [2.64, 4.64, 21.99], [-0.92, 2.22, 21.68]], "relaxed_positions_A": [[-2.55, 7.03, 7.28], [-1.28, 6.38, 7.06], [-1.28, 5.41, 8.29], [-2.55, 4.53, 8.3], [2.55, 7.22, 9.63], [-1.28, 6.32, 9.61], [-1.28, 5.42, 10.88], [-2.55, 4.51, 10.88], [-2.55, 7.22, 12.16], [-1.28, 6.32, 12.16], [-1.28, 5.42, 13.43], [-2.55, 4.51, 13.43], [-2.55, 3.61, 14.71], [-1.28, 6.32, 14.71], [-1.28, 5.42, 15.99], [-2.55, 4.51, 15.99], [-2.54, 3.59, 17.25], [-1.28, 6.32, 17.26], [-1.27, 5.4, 18.54], [-2.53, 4.53, 18.5], [-2.54, 3.6, 19.75], [-1.31, 6.42, 19.78], [2.55, 3.42, 7.28], [3.83, 2.76, 7.06], [-1.28, 9.02, 8.29], [-2.55, 8.14, 8.3], [-2.55, 7.22, 9.63], [-1.28, 9.93, 9.61], [-1.28, 9.03, 10.88], [-2.55, 8.12, 10.88], [2.55, 3.61, 12.16], [-1.28, 9.93, 12.16], [-1.28, 9.03, 13.43], [-2.55, 8.12, 13.43], [-2.55, 7.22, 14.71], [3.83, 2.71, 14.71], [-1.28, 9.03, 15.99], [-2.55, 8.12, 15.99], [-2.56, 7.22, 17.22], [3.83, 2.71, 17.26], [-1.27, 9.03, 18.55], [-2.56, 8.18, 18.51], [-2.56, 7.09, 19.46], [3.83, 2.7, 19.78], [-0.0, 3.42, 7.28], [1.28, 2.76, 7.06], [1.28, 1.8, 8.29], [-0.0, 0.92, 8.3], [0.0, 10.83, 9.63], [1.28, 2.71, 9.61], [1.28, 1.81, 10.88], [0.0, 0.9, 10.88], [0.0, 3.61, 12.16], [1.28, 2.71, 12.16], [1.28, 1.81, 13.43], [0.0, 0.9, 13.43], [5.11, 3.61, 14.71], [1.28, 2.71, 14.71], [1.28, 1.81, 15.99], [0.0, 0.9, 15.99], [0.0, 0.01, 17.28], [1.27, 2.72, 17.27], [1.25, 1.81, 18.57], [0.0, 0.89, 18.58], [0.07, 10.7, 19.82], [1.24, 2.68, 19.88], [-0.0, 7.03, 7.28], [1.28, 6.38, 7.06], [1.28, 5.41, 8.29], [-0.0, 4.53, 8.3], [0.0, 3.61, 9.63], [1.28, 6.32, 9.61], [1.28, 5.42, 10.88], [0.0, 4.51, 10.88], [0.0, 7.22, 12.16], [1.28, 6.32, 12.16], [1.28, 5.42, 13.43], [0.0, 4.51, 13.43], [0.0, 3.61, 14.71], [1.28, 6.32, 14.71], [1.28, 5.42, 15.99], [0.0, 4.51, 15.99], [-0.0, 3.61, 17.27], [1.28, 6.31, 17.27], [1.28, 5.4, 18.6], [0.01, 4.54, 18.57], [-0.05, 3.53, 19.77], [1.26, 6.4, 19.78], [-0.0, 10.64, 7.28], [-3.83, 6.38, 7.06], [1.28, 9.02, 8.29], [-0.0, 8.14, 8.3], [0.0, 7.22, 9.63], [-3.83, 6.32, 9.61], [1.28, 9.03, 10.88], [0.0, 8.12, 10.88], [0.0, 10.83, 12.16], [-3.83, 6.32, 12.16], [1.28, 9.03, 13.43], [0.0, 8.12, 13.43], [0.0, 7.22, 14.71], [-3.83, 6.32, 14.71], [1.28, 9.03, 15.99], [0.0, 8.12, 15.99], [0.01, 7.21, 17.25], [-3.83, 6.32, 17.24], [-3.8, 5.39, 18.52], [0.0, 8.14, 18.54], [0.01, 7.14, 19.68], [-3.73, 6.32, 19.7], [2.55, 7.03, 7.28], [-1.28, 2.76, 7.06], [3.83, 5.41, 8.29], [2.55, 4.53, 8.3], [2.55, 3.61, 9.63], [-1.28, 2.71, 9.61], [3.83, 5.42, 10.88], [2.55, 4.51, 10.88], [2.55, 7.22, 12.16], [-1.28, 2.71, 12.16], [3.83, 5.42, 13.43], [2.55, 4.51, 13.43], [2.55, 3.61, 14.71], [-1.28, 2.71, 14.71], [3.83, 5.42, 15.99], [2.55, 4.51, 15.99], [2.55, 3.61, 17.28], [-1.27, 2.7, 17.24], [3.82, 5.37, 18.57], [2.53, 4.49, 18.59], [2.54, 3.5, 19.82], [-1.3, 2.78, 19.63], [1.44, 7.41, 31.33], [1.41, 5.58, 30.89], [-2.11, 4.9, 30.83], [-0.46, 6.06, 30.5], [1.71, 5.79, 29.09], [-0.08, 6.33, 28.65], [-1.78, 3.32, 28.6], [-0.16, 4.46, 28.16], [0.32, 6.61, 26.82], [0.24, 4.75, 26.35], [1.94, 7.76, 26.35], [-1.57, 5.29, 25.89], [0.64, 5.05, 24.57], [-1.16, 5.56, 24.07], [2.27, 6.22, 24.2], [-1.24, 3.72, 23.73], [-0.66, 5.84, 22.28], [-0.7, 4.01, 21.77], [0.95, 6.97, 21.86], [-2.48, 4.33, 21.11], [-0.26, 9.81, 31.33], [-0.29, 7.98, 30.89], [-3.81, 7.31, 30.83], [-2.16, 8.47, 30.5], [0.01, 8.2, 29.09], [-1.78, 8.74, 28.65], [-3.48, 5.73, 28.6], [-1.87, 6.87, 28.16], [-1.38, 9.02, 26.82], [-1.46, 7.16, 26.35], [0.24, 10.16, 26.35], [-3.26, 7.68, 25.84], [-1.07, 7.43, 24.5], [-2.85, 7.93, 23.97], [0.53, 8.57, 23.96], [-2.95, 6.06, 23.39], [-2.46, 8.17, 22.11], [-2.32, 6.21, 21.48], [-1.0, 9.54, 21.87], [0.2, 0.17, 21.22], [3.15, 5.0, 31.33], [3.11, 3.17, 30.89], [-0.41, 2.49, 30.83], [1.24, 3.66, 30.5], [3.41, 3.38, 29.09], [1.62, 3.92, 28.65], [-0.08, 0.91, 28.6], [1.54, 2.06, 28.16], [2.02, 4.21, 26.82], [1.94, 2.34, 26.35], [3.64, 5.35, 26.35], [0.15, 2.87, 25.9], [2.37, 2.6, 24.55], [0.57, 3.18, 24.11], [4.0, 3.75, 24.15], [0.49, 1.3, 23.58], [1.03, 3.54, 22.35], [0.83, 1.76, 21.75], [2.63, 4.63, 21.94], [-0.91, 2.23, 21.65]], "largest_force_eV_per_A": 0.237}, "notes_on_the_results": {"known_limit": "Against measurements of liquid metals on crystals with a gap, this method's works of separation did worse than predicting no change. They are those of ideal, clean faces, and can be many times the measured ones, above all on diamond, SiC and nitrides. Our DFT code often warns that a k-mesh, which is shifted off Γ, lacks the crystal's symmetry. For 107 bulk crystals with that warning, the HSE06 gaps were within 0.1 eV of VASP's. Its effect on the slabs is untested. "}, "run_times": ["structure search with the learned potential PET-MAD and D3 (192 atoms): 740 s on 16 vCPUs (AMD EPYC).", "r²SCAN+rVV10 potentials and edges of a bulk crystal in our DFT code (2 atoms): 5 s on 16 vCPUs (AMD EPYC).", "HSE06 band edges of a bulk crystal in our DFT code (2 atoms): 6 s on 16 vCPUs (AMD EPYC).", "r²SCAN+rVV10 relaxation of a slab in our DFT code, 3 runs (60 to 192 atoms): 39 to 854 s each on 16 vCPUs (AMD EPYC, Intel Xeon).", "r²SCAN+rVV10 single point of a slab in our DFT code, 3 runs (60 to 192 atoms): 95 to 262 s each on 16 vCPUs (AMD EPYC, Intel Xeon)."]}